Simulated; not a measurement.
{"series": "Au clusters on monolayer MoSe₂", "what_changes": "the number of atoms", "about": "These values are gathered from the members' own records, and the series may have further members that aren't given here. A pair of members is compared in the methods that have both. The methods disagree on it if two put it in opposite orders, each by more than any stated margin, and it's otherwise too close to tell if one is within that margin. Signs are counted likewise. A percentage is null where the mean size is within the margin. Agreement between methods doesn't show that they're right.", "quantities": [{"quantity": "heaped less flat, for the whole cluster (positive if flat is lower), in eV", "methods_and_checks": ["Slab DFT in our DFT code, on the lowest flat and heaped clusters that a search with learned potentials and DFT found. Each semilocal method relaxed those, and any hybrid's or VASP's values are single points. A positive binding is a gain. One that breaks or much stretches a bond of the slab counts as reacted, and is used only where no other was found, or where most clusters react. A cluster is heaped if an atom sits on top of others, or stands over 1.2 Å above one and clearly further from the slab, so an upright one counts. Any other is called flat, and can be tilted, puckered or even three-dimensional. Either may be a saddle. This method missed our own marks against measurements. In r²SCAN+rVV10, dimers' binding on metals had a median error of 47% (0.09 eV; always guessing the measured median gives 34%), too strong in 6 of 14, with the right sign in 10 of 11 changes over 0.1 eV. Lone atoms' binding, nearly all on metals, had a median error of 26% (0.53 eV; always guessing the measured median gives 15%), too strong in 21 of 26, with the right sign in 48 of 62 changes over 0.1 eV. Whether the flat cluster of six is the lower gave the observed wetting in 50 of 59 pairs, and wrongly said 'wets' in 9 and 'does not wet' in 0, while guessing that metals alone are wetted gets 50. No nitride, silica or passivated face was among these. The search can miss a form's lowest cluster, and the slab, its mesh or a sheet's cell can be too small. A search of twice the effort from another seed, on 25 random pairs whose surface mostly stays intact, ended over 0.1 eV lower for 8 of 129 structures and as much higher for 1 (by at most 1.2 eV, or 11% of that one's binding against free atoms). It found 6 forms that the first hadn't, and missed 3. With a denser mesh (and a metal one layer thicker) or a wider sheet, the binding per atom of 12 clusters of four against free atoms moved by at most 0.09 eV (2%). Heaped less flat moved by at most 0.11 eV (10% of its mean size), but for one case whose new search missed the lowest heap, by 2.0 eV."], "members": [{"member": "2 atoms", "r²SCAN+rVV10": -0.28, "PBEsol": -0.23, "rev-vdW-DF2": -0.3, "HSE06+D3(BJ)": -0.16}, {"member": "4 atoms", "note": "Its flat form's atoms differ in height by 0.9 Å, so that form isn't a level layer.", "r²SCAN+rVV10": -0.94, "PBEsol": -0.95, "rev-vdW-DF2": -0.86, "HSE06+D3(BJ)": -0.77}, {"member": "5 atoms", "note": "Its flat form's atoms differ in height by 1.0 Å, so that form isn't a level layer. Its own record lists doubts.", "r²SCAN+rVV10": -0.08, "PBEsol": -0.12, "rev-vdW-DF2": -0.09}, {"member": "6 atoms", "note": "Its flat form's atoms differ in height by 1.0 Å, so that form isn't a level layer. Its own record lists doubts.", "r²SCAN+rVV10": 0.0, "PBEsol": -0.14, "rev-vdW-DF2": -0.04, "HSE06+D3(BJ)": 0.36}], "agreement": {"margin": 0.05, "all methods": {"on_each_member's_sign": {"agree": 3, "disagree": 1}, "on_each_pair's_order": {"agree": 5, "disagree": 0, "too_close_to_tell": 1}}, "PBEsol against r²SCAN+rVV10": {"on_each_member's_sign": {"agree": 3, "disagree": 0, "too_close_to_tell": 1}, "on_each_pair's_order": {"agree": 5, "disagree": 0, "too_close_to_tell": 1}, "mean_difference": -0.035, "mean_absolute_difference_as_percent_of_the_mean_size": 18.5, "mean_absolute_difference_in_changes_between_members_as_percent_of_their_mean_size": 19.9}, "rev-vdW-DF2 against r²SCAN+rVV10": {"on_each_member's_sign": {"agree": 3, "disagree": 0, "too_close_to_tell": 1}, "on_each_pair's_order": {"agree": 5, "disagree": 0, "too_close_to_tell": 1}, "mean_difference": 0.0025, "mean_absolute_difference_as_percent_of_the_mean_size": 11.5, "mean_absolute_difference_in_changes_between_members_as_percent_of_their_mean_size": 12.3}, "HSE06+D3(BJ) against r²SCAN+rVV10": {"on_each_member's_sign": {"agree": 2, "disagree": 0, "too_close_to_tell": 1}, "on_each_pair's_order": {"agree": 3, "disagree": 0}, "mean_difference": 0.217, "mean_absolute_difference_as_percent_of_the_mean_size": 53.3, "mean_absolute_difference_in_changes_between_members_as_percent_of_their_mean_size": 25.5}}}, {"quantity": "binding of the last atom, against a lone adatom, in eV", "methods_and_checks": ["Slab DFT in our DFT code, on the lowest flat and heaped clusters that a search with learned potentials and DFT found. Each semilocal method relaxed those, and any hybrid's or VASP's values are single points. A positive binding is a gain. One that breaks or much stretches a bond of the slab counts as reacted, and is used only where no other was found, or where most clusters react. A cluster is heaped if an atom sits on top of others, or stands over 1.2 Å above one and clearly further from the slab, so an upright one counts. Any other is called flat, and can be tilted, puckered or even three-dimensional. Either may be a saddle. This method missed our own marks against measurements. In r²SCAN+rVV10, dimers' binding on metals had a median error of 47% (0.09 eV; always guessing the measured median gives 34%), too strong in 6 of 14, with the right sign in 10 of 11 changes over 0.1 eV. Lone atoms' binding, nearly all on metals, had a median error of 26% (0.53 eV; always guessing the measured median gives 15%), too strong in 21 of 26, with the right sign in 48 of 62 changes over 0.1 eV. Whether the flat cluster of six is the lower gave the observed wetting in 50 of 59 pairs, and wrongly said 'wets' in 9 and 'does not wet' in 0, while guessing that metals alone are wetted gets 50. No nitride, silica or passivated face was among these. The search can miss a form's lowest cluster, and the slab, its mesh or a sheet's cell can be too small. A search of twice the effort from another seed, on 25 random pairs whose surface mostly stays intact, ended over 0.1 eV lower for 8 of 129 structures and as much higher for 1 (by at most 1.2 eV, or 11% of that one's binding against free atoms). It found 6 forms that the first hadn't, and missed 3. With a denser mesh (and a metal one layer thicker) or a wider sheet, the binding per atom of 12 clusters of four against free atoms moved by at most 0.09 eV (2%). Heaped less flat moved by at most 0.11 eV (10% of its mean size), but for one case whose new search missed the lowest heap, by 2.0 eV."], "members": [{"member": "2 atoms", "r²SCAN+rVV10": 1.84, "PBEsol": 1.74, "rev-vdW-DF2": 1.74, "HSE06+D3(BJ)": 1.63}, {"member": "3 atoms", "r²SCAN+rVV10": 1.21, "PBEsol": 1.14, "rev-vdW-DF2": 1.02}, {"member": "4 atoms", "note": "Its flat form's atoms differ in height by 0.9 Å, so that form isn't a level layer.", "r²SCAN+rVV10": 2.0, "PBEsol": 1.94, "rev-vdW-DF2": 1.83}, {"member": "5 atoms", "note": "Its flat form's atoms differ in height by 1.0 Å, so that form isn't a level layer. Its own record lists doubts.", "r²SCAN+rVV10": 1.42, "PBEsol": 1.37, "rev-vdW-DF2": 1.19}, {"member": "6 atoms", "note": "Its flat form's atoms differ in height by 1.0 Å, so that form isn't a level layer. Its own record lists doubts.", "r²SCAN+rVV10": 2.29, "PBEsol": 2.27, "rev-vdW-DF2": 2.1}], "agreement": {"margin": 0.05, "all methods": {"on_each_member's_sign": {"agree": 5, "disagree": 0}, "on_each_pair's_order": {"agree": 10, "disagree": 0}}, "PBEsol against r²SCAN+rVV10": {"on_each_member's_sign": {"agree": 5, "disagree": 0}, "on_each_pair's_order": {"agree": 10, "disagree": 0}, "mean_difference": -0.06, "mean_absolute_difference_as_percent_of_the_mean_size": 3.4, "mean_absolute_difference_in_changes_between_members_as_percent_of_their_mean_size": 6.6}, "rev-vdW-DF2 against r²SCAN+rVV10": {"on_each_member's_sign": {"agree": 5, "disagree": 0}, "on_each_pair's_order": {"agree": 10, "disagree": 0}, "mean_difference": -0.176, "mean_absolute_difference_as_percent_of_the_mean_size": 10.0, "mean_absolute_difference_in_changes_between_members_as_percent_of_their_mean_size": 10.2}}}, {"quantity": "energy per atom over the bulk metal, in eV", "methods_and_checks": ["Slab DFT in our DFT code, on the lowest flat and heaped clusters that a search with learned potentials and DFT found. Each semilocal method relaxed those, and any hybrid's or VASP's values are single points. A positive binding is a gain. One that breaks or much stretches a bond of the slab counts as reacted, and is used only where no other was found, or where most clusters react. A cluster is heaped if an atom sits on top of others, or stands over 1.2 Å above one and clearly further from the slab, so an upright one counts. Any other is called flat, and can be tilted, puckered or even three-dimensional. Either may be a saddle. This method missed our own marks against measurements. In r²SCAN+rVV10, dimers' binding on metals had a median error of 47% (0.09 eV; always guessing the measured median gives 34%), too strong in 6 of 14, with the right sign in 10 of 11 changes over 0.1 eV. Lone atoms' binding, nearly all on metals, had a median error of 26% (0.53 eV; always guessing the measured median gives 15%), too strong in 21 of 26, with the right sign in 48 of 62 changes over 0.1 eV. Whether the flat cluster of six is the lower gave the observed wetting in 50 of 59 pairs, and wrongly said 'wets' in 9 and 'does not wet' in 0, while guessing that metals alone are wetted gets 50. No nitride, silica or passivated face was among these. The search can miss a form's lowest cluster, and the slab, its mesh or a sheet's cell can be too small. A search of twice the effort from another seed, on 25 random pairs whose surface mostly stays intact, ended over 0.1 eV lower for 8 of 129 structures and as much higher for 1 (by at most 1.2 eV, or 11% of that one's binding against free atoms). It found 6 forms that the first hadn't, and missed 3. With a denser mesh (and a metal one layer thicker) or a wider sheet, the binding per atom of 12 clusters of four against free atoms moved by at most 0.09 eV (2%). Heaped less flat moved by at most 0.11 eV (10% of its mean size), but for one case whose new search missed the lowest heap, by 2.0 eV."], "members": [{"member": "2 atoms", "r²SCAN+rVV10": 1.86, "PBEsol": 1.76, "rev-vdW-DF2": 1.56}, {"member": "3 atoms", "r²SCAN+rVV10": 1.76, "PBEsol": 1.67, "rev-vdW-DF2": 1.51}, {"member": "4 atoms", "note": "Its flat form's atoms differ in height by 0.9 Å, so that form isn't a level layer.", "r²SCAN+rVV10": 1.52, "PBEsol": 1.42, "rev-vdW-DF2": 1.28}, {"member": "5 atoms", "note": "Its flat form's atoms differ in height by 1.0 Å, so that form isn't a level layer. Its own record lists doubts.", "r²SCAN+rVV10": 1.49, "PBEsol": 1.39, "rev-vdW-DF2": 1.27}, {"member": "6 atoms", "note": "Its flat form's atoms differ in height by 1.0 Å, so that form isn't a level layer. Its own record lists doubts.", "r²SCAN+rVV10": 1.32, "PBEsol": 1.22, "rev-vdW-DF2": 1.11}], "agreement": {"margin": 0.04, "all methods": {"on_each_member's_sign": {"agree": 5, "disagree": 0}, "on_each_pair's_order": {"agree": 9, "disagree": 0, "too_close_to_tell": 1}}, "PBEsol against r²SCAN+rVV10": {"on_each_member's_sign": {"agree": 5, "disagree": 0}, "on_each_pair's_order": {"agree": 9, "disagree": 0, "too_close_to_tell": 1}, "mean_difference": -0.098, "mean_absolute_difference_as_percent_of_the_mean_size": 6.2, "mean_absolute_difference_in_changes_between_members_as_percent_of_their_mean_size": 1.5}, "rev-vdW-DF2 against r²SCAN+rVV10": {"on_each_member's_sign": {"agree": 5, "disagree": 0}, "on_each_pair's_order": {"agree": 9, "disagree": 0, "too_close_to_tell": 1}, "mean_difference": -0.244, "mean_absolute_difference_as_percent_of_the_mean_size": 15.3, "mean_absolute_difference_in_changes_between_members_as_percent_of_their_mean_size": 15.6}}}]}